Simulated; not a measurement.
{"subject": "Segregation of S to the Σ9 (221)[1-10] symmetric tilt boundary of Rh (fcc)", "series": ["Guests at the Σ9 (221)[1-10] symmetric tilt boundary of Rh (fcc), in which the guest changes", "S at the grain boundaries of Rh (fcc), in which the boundary changes", "S at the Σ9 (221)[1-10] symmetric tilt boundary of fcc metals, in which the host changes"], "method": "Plane-wave PAW r²SCAN, at a cutoff of 450 eV, with no spin–orbit coupling, zero-point energy or entropy. The periodic cell has 152 sites and one guest for every 0.87 nm² of the boundary, 9.7 Å from its images. Its size is fixed, and its second boundary, whose atoms are held, is 12.3 Å away. The learned potential PET-MAD proposed forms at the boundary from 56 starts. r²SCAN relaxed 7 of those forms, mostly the likeliest to be lowest. The perfect crystal, in a cell of 108 sites, was searched likewise. The starts had the guest both on sites and in holes, and an atom that it replaces goes to the perfect crystal. A guest beside a vacancy wasn't tried, and a large one may lie lower there. Relaxations ran to 0.015 eV/Å, looser than the program's default, on 4 k-points with a Gaussian smearing of 0.25 eV. Each energy is a single point on 28 k-points, at a smearing of 0.15 eV, with a search for lower electronic states, extrapolated to no smearing. In those the program solves a few k-points and interpolates to the rest, which isn't its default, and the search's trials take a coarser mesh. The other cells' meshes are about as dense. The other methods are such single points on r²SCAN's lowest structures, scaled to their own volume of Rh: PBEsol (360 eV, lengths × 0.9943) and RPBE (360 eV, lengths × 1.0142). Neighbours are an element's atoms up to 1.25 times as far as its nearest. A segregation energy is a form's energy less that of the guest's lowest form in the perfect crystal, so a negative one means that the boundary binds it. Whether the guest would dissolve or precipitate isn't tested.", "known_errors": "In our tests on 14 cases in metals, twice the area moved the lowest segregation energy by 0.04 eV on average (6% of the mean size, and at most 0.20 eV), and the change in the work of separation by 0.05 eV on average (5% of the mean size, and at most 0.39 eV). Harder searches on other potentials found a form over 0.05 eV lower, in the bulk or at the boundary, in none of 40 random cases, and on the faces in 1 of 40.", "lab_check": "This sort missed its lab check, of segregation energies in metals. Differences between guests' enthalpies in one metal were off by 0.43 eV, or 139% of their measured size. The median of three of our higher-energy boundaries stood for a polycrystal. Ours is the lowest site's energy at 0 K, while a measurement is made hot, and averages over many sites.", "clean_boundary": {"method": "r²SCAN", "crystal": "fcc", "sigma": 9, "disorientation_deg": 38.94, "energy_J_m2": 1.179, "excess_volume_A": 0.27, "work_of_separation_J_m2": 3.84, "roomiest_hole_radius_A": 2.08, "roomiest_hole_radius_in_the_bulk_A": 1.9, "repeat_in_coincidence_cells": 1, "found_by": "A search of 1,850 trials on interatomic potentials, ranked by the learned PET-MAD, varied the grains' slide, the boundary's number of atoms and its repeat, at the crystal's composition. r²SCAN relaxed the lowest candidates, and this is the lowest of those that ended soundly, or the simplest that ties with it."}, "in_the_perfect_crystal": [{"form": "in place of Rh", "r²SCAN": {"site_without_the_guest": {"neighbours": "12 Rh at a mean 2.69 Å", "Voronoi_volume_A3": 13.7}, "guest_off_that_site_A": 0.58, "guest_to_neighbours_A": {"Rh": [2.33, 2.33, 2.34, 2.34, 2.76, 2.76, 2.77, 2.77]}, "guest_Voronoi_volume_A3": 13.6, "largest_move_of_the_host_A": 0.03, "guest_Bader_charge_e": -0.33}}, {"form": "interstitial", "r²SCAN": {"nearest_site_of_the_clean_cell_A": 1.9, "guest_to_neighbours_A": {"Rh": [2.13, 2.13, 2.13, 2.13, 2.13, 2.13]}, "guest_Voronoi_volume_A3": 9.7, "largest_move_of_the_host_A": 0.23, "guest_Bader_charge_e": -0.2, "above_the_lowest_eV": 0.86}}], "at_the_boundary": [{"form": "interstitial, 0.5 Å from the plane", "such_places_per_nm2": 9.23, "r²SCAN": {"nearest_site_of_the_clean_cell_A": 2.06, "guest_to_neighbours_A": {"Rh": [2.2, 2.23, 2.23, 2.27, 2.32, 2.33, 2.69, 2.7]}, "guest_Voronoi_volume_A3": 11.2, "largest_move_of_the_host_A": 0.22, "guest_Bader_charge_e": -0.33, "segregation_energy_eV": -1.64}}, {"form": "in place of Rh, on the plane", "such_places_per_nm2": 9.23, "r²SCAN": {"site_without_the_guest": {"neighbours": "10 Rh at a mean 2.63 Å", "Voronoi_volume_A3": 14.1}, "guest_off_that_site_A": 0.84, "guest_to_neighbours_A": {"Rh": [2.22, 2.24, 2.24, 2.25, 2.26]}, "guest_Voronoi_volume_A3": 12.5, "largest_move_of_the_host_A": 1.11, "guest_Bader_charge_e": -0.32, "segregation_energy_eV": -1.33}}, {"form": "interstitial, 0.9 Å from the plane", "such_places_per_nm2": 9.23, "r²SCAN": {"nearest_site_of_the_clean_cell_A": 1.89, "guest_to_neighbours_A": {"Rh": [2.14, 2.14, 2.18, 2.18, 2.19]}, "guest_Voronoi_volume_A3": 12.0, "largest_move_of_the_host_A": 0.32, "guest_Bader_charge_e": -0.21, "segregation_energy_eV": -1.14}}, {"form": "in place of Rh, 1.1 Å from the plane (the roomiest site)", "such_places_per_nm2": 9.23, "r²SCAN": {"site_without_the_guest": {"neighbours": "10 Rh at a mean 2.66 Å", "Voronoi_volume_A3": 14.9}, "guest_off_that_site_A": 0.35, "guest_to_neighbours_A": {"Rh": [2.3, 2.31, 2.39, 2.5, 2.5, 2.78, 2.78, 2.83]}, "guest_Voronoi_volume_A3": 14.0, "largest_move_of_the_host_A": 0.38, "guest_Bader_charge_e": -0.36, "segregation_energy_eV": -0.9}}, {"form": "in place of Rh, 0.9 Å from the plane", "such_places_per_nm2": 9.23, "r²SCAN": {"site_without_the_guest": {"neighbours": "12 Rh at a mean 2.74 Å", "Voronoi_volume_A3": 14.6}, "guest_off_that_site_A": 1.22, "guest_to_neighbours_A": {"Rh": [2.25, 2.3, 2.3, 2.38, 2.39, 2.7]}, "guest_Voronoi_volume_A3": 14.6, "largest_move_of_the_host_A": 0.1, "guest_Bader_charge_e": -0.32, "segregation_energy_eV": -0.85}}, {"form": "interstitial, 2.0 Å from the plane", "such_places_per_nm2": 9.23, "r²SCAN": {"nearest_site_of_the_clean_cell_A": 1.57, "guest_to_neighbours_A": {"Rh": [2.16, 2.19, 2.19, 2.21, 2.22, 2.38]}, "guest_Voronoi_volume_A3": 10.9, "largest_move_of_the_host_A": 0.63, "guest_Bader_charge_e": -0.25, "segregation_energy_eV": -0.36}}, {"form": "in place of Rh, 3.0 Å from the plane (the tightest site)", "such_places_per_nm2": 9.23, "r²SCAN": {"site_without_the_guest": {"neighbours": "12 Rh at a mean 2.68 Å", "Voronoi_volume_A3": 13.6}, "guest_off_that_site_A": 0.55, "guest_to_neighbours_A": {"Rh": [2.3, 2.34, 2.36, 2.37, 2.7, 2.76, 2.81, 2.84]}, "guest_Voronoi_volume_A3": 13.5, "largest_move_of_the_host_A": 0.09, "guest_Bader_charge_e": -0.34, "segregation_energy_eV": -0.08}}], "lowest_form": {"segregation_energy_eV": {"r²SCAN": -1.64, "PBEsol": -1.69, "RPBE": -1.48}, "agreement": "The methods agree on the sign. In r²SCAN, PBEsol and RPBE the boundary binds the guest. They span 0.21 eV, or 12% of the largest."}, "cohesion": {"method": "The cell is parted at the weakest cut that was found for the clean boundary (others may be as weak) by 13 Å of vacuum, with a dipole correction, and relaxed. The change in the work of separation is the guest's energy on the faces less that in its lowest form at the boundary (Rice and Wang's measure), so a positive one strengthens it and a negative one embrittles it. This is ideal brittle parting, with no plasticity, and it matters only as far as the guest gathers there. r²SCAN relaxed 4 of the potential's forms on the faces.", "lab_check": "This sort passed its lab check, of the sign of a guest's effect on cohesion in metals. Most of those measurements are loose, and the size of the change is unchecked.", "doubts": ["Some of these results are doubtful; see the notes after them."], "with_the_guest_in_its_lowest_form_on_or_just_under_either_face": {"form": "added, 1.5 Å beyond the outermost plane of a face", "r²SCAN": {"guest_to_neighbours_A": {"Rh": [2.25, 2.26, 2.26]}, "largest_move_of_the_host_A": 0.1, "guest_Bader_charge_e": -0.34, "change_in_work_function_eV": 0.22, "segregation_energy_eV": -3.52}, "change_in_work_of_separation_eV_per_guest": {"r²SCAN": -1.88, "PBEsol": -1.8, "RPBE": -1.88}, "at_this_coverage": {"r²SCAN": {"J_m2": -0.35, "percent_of_the_clean_work": -9.1}}, "agreement": "The methods agree on the sign. In r²SCAN, PBEsol and RPBE it lowers the work of separation of the boundary. They span 0.08 eV, or 4% of the largest."}, "with_the_guest_left_where_that_cut_finds_it": {"form": "added, 0.3 Å beyond the outermost plane of a face", "r²SCAN": {"guest_to_neighbours_A": {"Rh": [2.28, 2.47, 2.47, 2.48, 2.48]}, "largest_move_of_the_host_A": 0.12, "guest_Bader_charge_e": -0.43, "change_in_work_function_eV": 0.09, "segregation_energy_eV": -3.39}, "change_in_work_of_separation_eV_per_guest": {"r²SCAN": -1.74, "PBEsol": -1.75, "RPBE": -1.63}, "at_this_coverage": {"r²SCAN": {"J_m2": -0.32, "percent_of_the_clean_work": -8.4}}, "agreement": "The methods agree on the sign. In r²SCAN, PBEsol and RPBE it lowers the work of this parting, which isn't the easiest. They span 0.12 eV, or 7% of the largest."}, "notes_on_the_results": {"doubts": ["In r²SCAN, on the faces, the cell without the guest is magnetic, which may be an artefact."]}}, "structure": {"about": "The lowest form at the boundary, relaxed in r²SCAN, in Å, from the guest outwards. The boundary is normal to z.", "cell": [[5.375, 8.062, 0.0], [-5.375, 8.062, 0.0], [0.0, 0.0, 24.61]], "atoms": "S 0.00 0.00 0.00; Rh 0.01 -0.94 -1.98; Rh -1.41 -0.40 1.68; Rh 1.41 -0.40 1.68; Rh 0.00 2.00 1.07; Rh -1.37 1.38 -1.27; Rh 1.38 1.38 -1.27; Rh -1.36 -2.32 -0.06; Rh 1.37 -2.32 -0.06; Rh -2.71 1.82 1.05; Rh -2.71 -0.88 -1.92; Rh 2.72 1.82 1.05; Rh 2.72 -0.88 -1.92; Rh 0.00 -2.71 2.20; Rh 0.00 0.94 3.56; Rh 0.00 3.72 -0.69; Rh -1.34 0.46 -3.82; Rh 1.35 0.46 -3.82; Rh 0.01 2.71 -3.19; Rh -1.34 -3.14 -2.58; Rh 1.35 -3.14 -2.58; Rh -4.04 -0.36 1.59; Rh 4.04 -0.36 1.58; Rh -2.69 -2.71 2.19; Rh 2.69 -2.71 2.18; Rh -4.03 1.31 -1.21; Rh 4.03 1.31 -1.21; Rh 0.00 -4.44 -0.67; Rh -1.36 3.18 2.89; Rh 1.37 3.18 2.89; Rh -2.69 0.93 3.52; Rh 2.69 0.93 3.52; Rh -1.34 -1.33 4.15; Rh 1.34 -1.33 4.15; Rh -2.68 3.63 -0.67; Rh 2.69 3.63 -0.67; Rh 0.00 -1.79 -4.49; Rh -2.69 2.70 -3.18; Rh 2.70 2.69 -3.18; Rh -2.68 -1.77 -4.45; Rh 2.69 -1.77 -4.45; Rh -4.03 0.47 -3.79; Rh 4.04 0.47 -3.79; Rh -1.35 4.95 -2.56; Rh 1.36 4.95 -2.56; Rh 0.00 5.36 2.17; Rh -1.34 -4.88 2.87; Rh 1.34 -4.88 2.87; Rh -4.03 -1.32 4.10; Rh 4.04 -1.32 4.10; Rh 0.00 -3.55 4.75; Rh -1.35 5.82 -0.07; Rh 1.35 5.82 -0.07; Rh 0.00 1.82 -5.70; Rh -1.35 2.28 5.41; Rh 1.35 2.28 5.41; Rh 0.00 0.01 6.03; Rh 0.01 -5.38 -3.17; Rh 0.00 -6.26 1.03; Rh -1.34 -0.41 -6.34; Rh 1.35 -0.41 -6.34; Rh -2.68 -3.54 4.76; Rh 2.69 -3.54 4.76; Rh -2.68 1.81 -5.70; Rh 2.69 1.81 -5.70; Rh 0.00 4.52 4.75; Rh -2.69 0.01 6.02; Rh 2.69 0.01 6.02; Rh -1.34 4.04 -5.07; Rh 1.35 4.04 -5.07; Rh -1.33 -4.03 -5.09; Rh 1.34 -4.03 -5.09; Rh -1.34 -2.21 6.67; Rh 1.35 -2.21 6.67; Rh 0.00 7.20 -1.90; Rh 0.00 -2.67 -6.98; Rh -4.03 -0.41 -6.33; Rh 4.04 -0.41 -6.33; Rh 0.00 6.30 -4.45; Rh -2.68 -2.66 -6.95; Rh 2.69 -2.66 -6.95; Rh 0.00 -7.13 3.51; Rh -1.33 -5.79 5.41; Rh 1.34 -5.79 5.41; Rh -1.34 1.38 7.90; Rh 1.35 1.38 7.90; Rh 0.00 3.64 7.28; Rh 0.00 0.94 -8.23; Rh -1.34 3.16 -7.60; Rh 1.35 3.16 -7.60; Rh 0.00 -6.25 -5.70; Rh 0.01 -4.42 7.29; Rh -2.68 3.64 7.28; Rh 2.69 3.64 7.28; Rh 0.00 -0.86 8.56; Rh -2.68 0.94 -8.23; Rh 2.69 0.94 -8.23; Rh 0.00 5.40 -6.94; Rh -1.34 5.86 6.65; Rh 1.35 5.86 6.65; Rh -4.03 1.38 7.89; Rh 4.04 1.38 7.89; Rh -2.69 -0.86 8.55; Rh 2.69 -0.86 8.55; Rh -1.34 -1.31 -8.83; Rh 1.35 -1.31 -8.83; Rh -1.34 -4.91 -7.60; Rh 1.35 -4.91 -7.60; Rh -1.34 -3.09 9.19; Rh 1.35 -3.09 9.19; Rh -4.03 -1.31 -8.83; Rh 4.04 -1.31 -8.83; Rh 0.00 -8.05 6.01; Rh 0.00 -3.56 -9.48; Rh 0.00 2.73 9.78; Rh -2.68 -3.56 -9.48; Rh 2.69 -3.56 -9.48; Rh 0.00 4.50 -9.47; Rh -1.34 2.32 -10.15; Rh 1.35 2.32 -10.15; Rh -2.68 2.73 9.78; Rh 2.69 2.73 9.78; Rh -1.34 0.48 10.43; Rh -1.34 4.97 9.18; Rh 1.35 0.48 10.43; Rh 1.35 4.97 9.18; Rh 0.01 -0.02 -10.73; Rh 0.00 -7.13 -8.23; Rh -2.68 -0.01 -10.73; Rh 2.69 -0.01 -10.73; Rh 0.00 -5.34 9.78; Rh 0.00 7.20 8.55; Rh -4.03 0.47 10.43; Rh 4.04 0.47 10.43; Rh 0.01 -1.71 11.10; Rh -2.68 -1.71 11.10; Rh 2.69 -1.71 11.10; Rh -1.34 -2.18 -11.28; Rh 1.35 -2.18 -11.28; Rh -1.34 -5.74 -10.15; Rh 1.35 -5.74 -10.15; Rh 0.01 1.86 12.23; Rh -1.34 4.02 11.68; Rh 1.35 4.02 11.68; Rh -1.34 -4.05 11.68; Rh 1.35 -4.05 11.68; Rh -2.68 1.86 12.23; Rh 2.69 1.86 12.23; Rh 0.01 6.35 11.10; Rh -1.34 5.89 -11.28; Rh 1.35 5.89 -11.28; Rh 0.01 8.05 -10.73; Rh 0.01 -6.21 12.23"}, "run_times": ["relaxations with the learned potential PET-MAD, which propose the guest's sites, 3 runs (108 to 152 atoms): 82 to 506 s each on 16 vCPUs (AMD EPYC).", "r²SCAN relaxation, 15 runs (108 to 153 atoms): 100 to 1,070 s each on 8 vCPUs (AMD EPYC, Intel Xeon).", "r²SCAN single point, with a search for lower electronic states, in the DFT code, 12 runs (108 to 153 atoms): 33 to 68 s each on one H200.", "r²SCAN single point, with a search for lower electronic states, in the DFT code (108 atoms): 38 s on one H100.", "PBEsol stresses of the perfect crystal, for its lattice, in the DFT code (1 atoms): 6 s on 16 vCPUs (AMD EPYC).", "PBEsol single point, with a search for lower electronic states, in the DFT code, 2 runs (108 atoms): 144 to 395 s each on 8 vCPUs (AMD EPYC).", "RPBE stresses of the perfect crystal, for its lattice, in the DFT code (1 atoms): 5 s on 16 vCPUs (AMD EPYC).", "RPBE single point, with a search for lower electronic states, in the DFT code, 2 runs (108 atoms): 247 to 441 s each on 8 vCPUs (AMD EPYC).", "r²SCAN single point, with a search for lower electronic states, in the DFT code (152 atoms): 1,480 s on 16 vCPUs (AMD EPYC).", "PBEsol single point, with a search for lower electronic states, in the DFT code, 5 runs (152 to 153 atoms): 22 to 31 s each on one H200.", "RPBE single point, with a search for lower electronic states, in the DFT code, 5 runs (152 to 153 atoms): 24 to 35 s each on one H200.", "r²SCAN relaxation, 6 runs (152 to 153 atoms): 31 to 55 s each on one H200."]}